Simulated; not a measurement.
{"series": "Local modes of H_i–H_i(0) across hosts", "what_changes": "the host", "about": "These values are gathered from the members' own records, and the series may have further members that aren't given here. A pair of members is compared in the methods that have both. The methods disagree on it if two put it in opposite orders, each by more than any stated margin, and it's otherwise too close to tell if one is within that margin. Signs are counted likewise. A percentage is null where the mean size is within the margin. Agreement between methods doesn't show that they're right.", "quantities": [{"quantity": "the harmonic wavenumber of the highest local vibrational mode of the defect's light atoms and their neighbours, in cm⁻¹", "methods_and_checks": ["Plane-wave PAW DFT in VASP, by finite displacements, in cells of 64 to 224 sites. Each method relaxes the defect itself, on one fixed lattice. A mode counts as local only outside the host's phonon bands, so a defect with none may still vibrate faster than one whose mode lies in a gap between them. Another method's value is for the mode that is highest in r²SCAN, though it may not be that method's own highest. It's r²SCAN's value times their ratio, which may be from a smaller cell or fewer k-points. A small v is a vacancy. For modes of H, r²SCAN passed a check against 43 measured lines, mostly stretches, in Si, Ge, III–V and II–VI compounds and oxides. Taking the anharmonic fundamental where one is given, it was 3.3% off on average and 12% at worst, and its changes between defects in one host were 15% off, with the right sign in all 61 that were over 3%. Ten of those stretches have only a harmonic value, which was 5% too high on average. With the same anharmonic shifts, HSE06 was about 4% off (mostly too high), PBEsol 6% (mostly too low) and RPBE 3%."], "members": [{"member": "3C-SiC", "note": "In r²SCAN it lies 237% above the host's phonon bands. The light atom with the largest share is H (95%), which is nearest to C at 1.08 Å and Si at 1.70 Å.", "r²SCAN": 3256.0, "HSE06": 3286.0, "PBEsol": 3049.0, "RPBE": 3167.0}, {"member": "4H-SiC", "note": "In r²SCAN it lies 327% above the host's phonon bands. The light atom with the largest share is H (52%), which is nearest to H at 0.75 Å.", "r²SCAN": 4079.0, "HSE06": 4123.0, "PBEsol": 3769.0, "RPBE": 3938.0}, {"member": "Hf₀.₅Zr₀.₅O₂ in hafnia's polar orthorhombic form, with Hf and Zr in alternate (001) planes", "note": "In r²SCAN it lies 434% above the host's phonon bands. The light atom with the largest share is H (51%), which is nearest to H at 0.74 Å and Zr at 2.08 Å.", "r²SCAN": 4188.0, "HSE06": 4247.0, "PBEsol": 3866.0, "RPBE": 4098.0}, {"member": "In₀.₅Ga₀.₅As, with In and Ga in alternate (001) planes (the real alloy is mostly random)", "note": "In r²SCAN it lies 1468% above the host's phonon bands. The light atom with the largest share is H (50%), which is nearest to H at 0.75 Å.", "r²SCAN": 4192.0, "HSE06": 4193.0, "PBEsol": 3841.0, "RPBE": 4079.0}, {"member": "SiGe, ordered as zinc blende (the real alloy is random)", "note": "In r²SCAN it lies 837% above the host's phonon bands. The light atom with the largest share is H (50%), which is nearest to H at 0.76 Å.", "r²SCAN": 3895.0, "HSE06": 3941.0, "PBEsol": 3554.0, "RPBE": 3781.0}, {"member": "bixbyite Sc₂O₃", "note": "In r²SCAN it lies 511% above the host's phonon bands. The light atom with the largest share is H (52%), which is nearest to H at 0.74 Å and Sc at 2.18 Å. Its form may be metastable in r²SCAN.", "r²SCAN": 4295.0, "HSE06": 4332.0, "PBEsol": 3969.0, "RPBE": 4219.0}, {"member": "bixbyite Y₂O₃", "note": "In r²SCAN it lies 451% above the host's phonon bands. The light atom with the largest share is H (94%), which is nearest to O at 0.98 Å and Y at 2.38 Å. Its form may be metastable in r²SCAN.", "r²SCAN": 3414.0, "HSE06": 3502.0, "PBEsol": 3189.0, "RPBE": 3317.0}, {"member": "bulk 2H-MoS₂", "note": "In r²SCAN it lies 762% above the host's phonon bands. The light atom with the largest share is H (50%), which is nearest to H at 0.75 Å.", "r²SCAN": 4102.0, "HSE06": 4162.0, "PBEsol": 3783.0, "RPBE": 4032.0}, {"member": "bulk 2H-WSe₂", "note": "In r²SCAN it lies 1228% above the host's phonon bands. The light atom with the largest share is H (50%), which is nearest to H at 0.75 Å.", "r²SCAN": 4157.0, "HSE06": 4199.0, "PBEsol": 3844.0, "RPBE": 4075.0}, {"member": "bulk 2H-WS₂", "note": "In r²SCAN it lies 823% above the host's phonon bands. The light atom with the largest share is H (50%), which is nearest to H at 0.75 Å.", "r²SCAN": 4147.0, "HSE06": 4198.0, "PBEsol": 3816.0, "RPBE": 4066.0}, {"member": "bulk hexagonal BN", "note": "In r²SCAN it lies 189% above the host's phonon bands. The light atom with the largest share is H (50%), which is nearest to H at 0.73 Å.", "r²SCAN": 4455.0, "HSE06": 4477.0, "PBEsol": 4193.0, "RPBE": 4413.0}, {"member": "cubic BN", "note": "In r²SCAN it lies 191% above the host's phonon bands. The light atom with the largest share is H (95%), which is nearest to N at 0.99 Å and B at 1.44 Å.", "r²SCAN": 3814.0, "HSE06": 3935.0, "PBEsol": 3712.0, "RPBE": 3761.0}, {"member": "cuprite Cu₂O", "note": "In r²SCAN it lies 421% above the host's phonon bands. The light atom with the largest share is H (94%), which is nearest to O at 0.98 Å. Its form may be metastable in r²SCAN.", "r²SCAN": 3372.0, "HSE06": 3579.0, "PBEsol": 3180.0}, {"member": "diamond", "note": "In r²SCAN it lies 183% above the host's phonon bands. The light atom with the largest share is H (73%), which is nearest to C at 1.02 Å and C at 1.34 Å.", "r²SCAN": 3824.0, "HSE06": 3884.0, "PBEsol": 3706.0, "RPBE": 3765.0}, {"member": "fluorite CaF₂", "note": "In r²SCAN it lies 935% above the host's phonon bands. The light atom with the largest share is H (50%), which is nearest to H at 0.73 Å and Ca at 2.54 Å.", "r²SCAN": 4548.0, "HSE06": 4578.0, "PBEsol": 4279.0, "RPBE": 4533.0}, {"member": "germanium", "note": "In r²SCAN it lies 1264% above the host's phonon bands. The light atom with the largest share is H (50%), which is nearest to H at 0.75 Å.", "r²SCAN": 4049.0, "HSE06": 4058.0, "PBEsol": 3703.0, "RPBE": 3932.0}, {"member": "hafnon, HfSiO₄", "note": "In r²SCAN it lies 299% above the host's phonon bands. The light atom with the largest share is H (50%), which is nearest to H at 0.73 Å and Hf at 2.21 Å.", "r²SCAN": 4457.0, "HSE06": 4466.0, "PBEsol": 4142.0, "RPBE": 4369.0}, {"member": "hexagonal La₂O₃", "note": "In r²SCAN it lies 666% above the host's phonon bands. The light atom with the largest share is H (50%), which is nearest to H at 0.75 Å and La at 2.55 Å.", "r²SCAN": 4226.0, "HSE06": 4258.0, "PBEsol": 3906.0, "RPBE": 4163.0}, {"member": "litharge-type SnO", "note": "In r²SCAN it lies 660% above the host's phonon bands. The light atom with the largest share is H (53%), which is nearest to H at 0.75 Å.", "r²SCAN": 4066.0, "HSE06": 4119.0, "PBEsol": 3808.0, "RPBE": 4041.0}, {"member": "monoclinic HfO₂", "note": "In r²SCAN it lies 422% above the host's phonon bands. The light atom with the largest share is H (51%), which is nearest to H at 0.74 Å and Hf at 2.09 Å.", "r²SCAN": 4283.0, "HSE06": 4306.0, "PBEsol": 3983.0, "RPBE": 4204.0}, {"member": "monoclinic ZrO₂", "note": "In r²SCAN it lies 428% above the host's phonon bands. The light atom with the largest share is H (51%), which is nearest to H at 0.74 Å and Zr at 2.12 Å.", "r²SCAN": 4257.0, "HSE06": 4275.0, "PBEsol": 3944.0, "RPBE": 4179.0}, {"member": "orthorhombic Si₂N₂O", "note": "In r²SCAN it lies 271% above the host's phonon bands. The light atom with the largest share is H (50%), which is nearest to H at 0.73 Å.", "r²SCAN": 4486.0, "HSE06": 4494.0, "PBEsol": 4250.0, "RPBE": 4486.0}, {"member": "polar orthorhombic HfO₂", "note": "In r²SCAN it lies 434% above the host's phonon bands. The light atom with the largest share is H (52%), which is nearest to H at 0.74 Å and Hf at 2.05 Å.", "r²SCAN": 4200.0, "HSE06": 4261.0, "PBEsol": 3896.0, "RPBE": 4132.0}, {"member": "quartz-type GeO₂", "note": "In r²SCAN it lies 350% above the host's phonon bands. The light atom with the largest share is H (50%), which is nearest to H at 0.74 Å.", "r²SCAN": 4437.0, "HSE06": 4461.0, "PBEsol": 4175.0, "RPBE": 4413.0}, {"member": "rhombohedral LaAlO₃", "note": "In r²SCAN it lies 416% above the host's phonon bands. The light atom with the largest share is H (50%), which is nearest to H at 0.75 Å and La at 2.17 Å.", "r²SCAN": 3955.0, "HSE06": 4027.0, "PBEsol": 3682.0, "RPBE": 3872.0}, {"member": "rock-salt MgO", "note": "In r²SCAN it lies 394% above the host's phonon bands. The light atom with the largest share is H (67%), which is nearest to H at 0.79 Å and Mg at 1.89 Å. Its form may be metastable in r²SCAN. Its structure changed much as it was relaxed.", "r²SCAN": 3474.0, "HSE06": 3417.0, "PBEsol": 2744.0, "RPBE": 3526.0}, {"member": "silicon", "note": "In r²SCAN it lies 629% above the host's phonon bands. The light atom with the largest share is H (50%), which is nearest to H at 0.77 Å.", "r²SCAN": 3787.0, "HSE06": 3854.0, "PBEsol": 3453.0, "RPBE": 3680.0}, {"member": "wurtzite AlN", "note": "In r²SCAN it lies 377% above the host's phonon bands. The light atom with the largest share is H (51%), which is nearest to H at 0.74 Å.", "r²SCAN": 4287.0, "HSE06": 4326.0, "PBEsol": 4003.0, "RPBE": 4171.0}, {"member": "wurtzite BeO", "note": "In r²SCAN it lies 345% above the host's phonon bands. The light atom with the largest share is H (51%), which is nearest to H at 0.70 Å.", "r²SCAN": 4849.0, "HSE06": 4843.0, "PBEsol": 4522.0, "RPBE": 4694.0}, {"member": "wurtzite GaN", "note": "In r²SCAN it lies 497% above the host's phonon bands. The light atom with the largest share is H (51%), which is nearest to H at 0.73 Å.", "r²SCAN": 4430.0, "HSE06": 4447.0, "PBEsol": 4127.0, "RPBE": 4323.0}, {"member": "wurtzite ZnO", "note": "In r²SCAN it lies 634% above the host's phonon bands. The light atom with the largest share is H (51%), which is nearest to H at 0.74 Å.", "r²SCAN": 4285.0, "HSE06": 4328.0, "PBEsol": 3948.0, "RPBE": 4194.0}, {"member": "zinc-blende AlAs", "note": "In r²SCAN it lies 878% above the host's phonon bands. The light atom with the largest share is H (50%), which is nearest to H at 0.76 Å.", "r²SCAN": 3949.0, "HSE06": 3965.0, "PBEsol": 3615.0, "RPBE": 3833.0}, {"member": "zinc-blende BAs", "note": "In r²SCAN it lies 258% above the host's phonon bands. The light atom with the largest share is H (93%), which is nearest to B at 1.18 Å.", "r²SCAN": 2621.0, "HSE06": 2642.0, "PBEsol": 2466.0, "RPBE": 2522.0}, {"member": "zinc-blende CdTe", "note": "In r²SCAN it lies 2583% above the host's phonon bands. The light atom with the largest share is H (50%), which is nearest to H at 0.75 Å.", "r²SCAN": 4247.0, "HSE06": 4239.0, "PBEsol": 3961.0, "RPBE": 4194.0}, {"member": "zinc-blende GaAs", "note": "In r²SCAN it lies 1347% above the host's phonon bands. The light atom with the largest share is H (50%), which is nearest to H at 0.75 Å.", "r²SCAN": 4127.0, "HSE06": 4113.0, "PBEsol": 3787.0, "RPBE": 4026.0}, {"member": "zinc-blende GaP", "note": "In r²SCAN it lies 934% above the host's phonon bands. The light atom with the largest share is H (50%), which is nearest to H at 0.75 Å.", "r²SCAN": 4111.0, "HSE06": 4116.0, "PBEsol": 3788.0, "RPBE": 4015.0}, {"member": "zinc-blende GaSb", "note": "In r²SCAN it lies 1682% above the host's phonon bands. The light atom with the largest share is H (50%), which is nearest to H at 0.75 Å.", "r²SCAN": 4136.0, "HSE06": 4120.0, "PBEsol": 3803.0, "RPBE": 4031.0}, {"member": "zinc-blende InP", "note": "In r²SCAN it lies 1120% above the host's phonon bands. The light atom with the largest share is H (50%), which is nearest to H at 0.75 Å.", "r²SCAN": 4163.0, "HSE06": 4146.0, "PBEsol": 3846.0, "RPBE": 4076.0}, {"member": "zinc-blende ZnS", "note": "In r²SCAN it lies 1113% above the host's phonon bands. The light atom with the largest share is H (50%), which is nearest to H at 0.74 Å.", "r²SCAN": 4262.0, "HSE06": 4265.0, "PBEsol": 3935.0, "RPBE": 4172.0}, {"member": "zinc-blende ZnSe", "note": "In r²SCAN it lies 1609% above the host's phonon bands. The light atom with the largest share is H (50%), which is nearest to H at 0.74 Å.", "r²SCAN": 4244.0, "HSE06": 4235.0, "PBEsol": 3917.0, "RPBE": 4152.0}, {"member": "zinc-blende ZnTe", "note": "In r²SCAN it lies 1978% above the host's phonon bands. The light atom with the largest share is H (50%), which is nearest to H at 0.75 Å.", "r²SCAN": 4229.0, "HSE06": 4216.0, "PBEsol": 3918.0, "RPBE": 4146.0}, {"member": "zircon, ZrSiO₄", "note": "In r²SCAN it lies 302% above the host's phonon bands. The light atom with the largest share is H (50%), which is nearest to H at 0.73 Å and Zr at 2.21 Å.", "r²SCAN": 4433.0, "HSE06": 4436.0, "PBEsol": 4112.0, "RPBE": 4343.0}, {"member": "α-Al₂O₃", "note": "In r²SCAN it lies 441% above the host's phonon bands. The light atom with the largest share is H (50%), which is nearest to H at 0.71 Å.", "r²SCAN": 4741.0, "HSE06": 4746.0, "PBEsol": 4438.0, "RPBE": 4627.0}, {"member": "α-quartz SiO₂", "note": "In r²SCAN it lies 268% above the host's phonon bands. The light atom with the largest share is H (50%), which is nearest to H at 0.73 Å.", "r²SCAN": 4514.0, "HSE06": 4516.0, "PBEsol": 4252.0, "RPBE": 4475.0}, {"member": "β-Ga₂O₃", "note": "In r²SCAN it lies 443% above the host's phonon bands. The light atom with the largest share is H (50%), which is nearest to H at 0.74 Å. Its form may be metastable in r²SCAN.", "r²SCAN": 4392.0, "HSE06": 4401.0, "PBEsol": 4081.0, "RPBE": 4299.0}, {"member": "β-Si₃N₄", "note": "In r²SCAN it lies 298% above the host's phonon bands. The light atom with the largest share is H (50%), which is nearest to H at 0.73 Å.", "r²SCAN": 4465.0, "HSE06": 4473.0, "PBEsol": 4213.0, "RPBE": 4431.0}, {"member": "θ-Al₂O₃", "note": "In r²SCAN it lies 362% above the host's phonon bands. The light atom with the largest share is H (50%), which is nearest to H at 0.73 Å and Al at 1.91 Å.", "r²SCAN": 4413.0, "HSE06": 4428.0, "PBEsol": 4113.0, "RPBE": 4308.0}], "agreement": {"margin": 10.0, "all methods": {"on_each_member's_sign": {"agree": 47, "disagree": 0}, "on_each_pair's_order": {"agree": 1000, "disagree": 38, "too_close_to_tell": 43}}, "HSE06 against r²SCAN": {"on_each_member's_sign": {"agree": 47, "disagree": 0}, "on_each_pair's_order": {"agree": 1026, "disagree": 14, "too_close_to_tell": 41}, "mean_difference": 28.1, "mean_absolute_difference_as_percent_of_the_mean_size": 0.8, "mean_absolute_difference_in_changes_between_members_as_percent_of_their_mean_size": 10.3}, "PBEsol against r²SCAN": {"on_each_member's_sign": {"agree": 47, "disagree": 0}, "on_each_pair's_order": {"agree": 1026, "disagree": 17, "too_close_to_tell": 38}, "mean_difference": -299.0, "mean_absolute_difference_as_percent_of_the_mean_size": 7.2, "mean_absolute_difference_in_changes_between_members_as_percent_of_their_mean_size": 18.2}, "RPBE against r²SCAN": {"on_each_member's_sign": {"agree": 46, "disagree": 0}, "on_each_pair's_order": {"agree": 987, "disagree": 8, "too_close_to_tell": 40}, "mean_difference": -79.7, "mean_absolute_difference_as_percent_of_the_mean_size": 2.0, "mean_absolute_difference_in_changes_between_members_as_percent_of_their_mean_size": 10.3}}}]}